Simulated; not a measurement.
{"series": "Wet etching by HO₂⁻, as an oxidant, with 3 further water molecules: Ge(SiH₃)–SiH₃, with H or OH on the centre", "what_changes": "the number of OH groups on the centre", "about": "These values are gathered from the members' own records, and the series may have further members that aren't given here. A pair of members is compared in the methods that have both. The methods disagree on it if two put it in opposite orders, each by more than any stated margin, and it's otherwise too close to tell if one is within that margin. Signs are counted likewise. A percentage is null where the mean size is within the margin. Agreement between methods doesn't show that they're right.", "quantities": [{"quantity": "the free-energy barrier at 25 °C, in kJ/mol, as the largest rise from the separate reactants, their complex or an intermediate", "methods_and_checks": ["Each cluster is a free molecule, whose name gives the bond that breaks after a dash, or as atoms 1 and 2 of its SMILES, and one step's rate isn't a film's etch rate. The functionals' values are def2-TZVPD single points by PySCF 2.15.1, in SMD water unless another continuum is named, on B3LYP-D4's structures, which a learned potential proposed, and with B3LYP-D4's vibrations. Any CCSD(T) is Psi4 1.11's DLPNO, with MP2's correction to the basis limit and ωB97M-V's solvation. The separate reactants are the cluster alone, and the etchant with its waters, each at 1 mol/L but for water, which is pure. Every method's barrier is along the path whose top is the lowest found by ωB97M-V, though it may start from a minimum beside that path, and every method's highest free energy is on that same path, which needn't be the lowest by the other methods. These calculations missed their check against measurements. ωB97M-V's barriers are 13 kJ/mol (17%) off on average for molecules in water, and order 49 of 53 clearly different pairs rightly, but its differences are about as far off as the measured ones are large. Against films' etch rates it's 27 kJ/mol (30%) off for Si, Ge and their compounds, and 44 (54%) too low for metals' oxides. It orders only 24 of 35 clear pairs of films rightly, and wrongly makes nitride faster than silica in dilute HF, and Ge slower than Si in H₂O₂.", "In our oxidations by peroxides, ωB97M-V is on average 14 kJ/mol (about 12% of the barrier) above CCSD(T) at 100 highest saddles whose O–O is over 1.7 Å, by up to 49, but on average level with it at 292 shorter ones. So a barrier with a long O–O is probably too high, and its choice between two mechanisms with unlike O–O lengths is unreliable.", "The products' complex is the lowest oxidised form that was found, which may lie further steps beyond the last saddle."], "members": [{"member": "GeH₂(SiH₃)–SiH₃", "note": "Oxidation in several steps.", "ωB97M-V": 57.6, "PBE0-D3(BJ)": 50.1, "r²SCAN-D4": 46.1, "LC-ωPBE-D3(BJ)": 84.0, "CCSD(T)": 52.4, "ωB97M-V in C-PCM": 50.2}, {"member": "GeH(SiH₃)(OH)–SiH₃", "note": "Oxidation in several steps. Its record lists a doubt.", "ωB97M-V": 47.4, "PBE0-D3(BJ)": 41.5, "r²SCAN-D4": 33.9, "LC-ωPBE-D3(BJ)": 82.9, "ωB97M-V in C-PCM": 39.2}, {"member": "Ge(SiH₃)(OH)₂–SiH₃", "note": "Oxidation in several steps.", "ωB97M-V": 40.0, "r²SCAN-D4": 32.7, "LC-ωPBE-D3(BJ)": 78.6, "CCSD(T)": 40.9, "ωB97M-V in C-PCM": 40.7}]}, {"quantity": "the path's highest free energy above the separate reactants at 25 °C, in kJ/mol", "methods_and_checks": ["Each cluster is a free molecule, whose name gives the bond that breaks after a dash, or as atoms 1 and 2 of its SMILES, and one step's rate isn't a film's etch rate. The functionals' values are def2-TZVPD single points by PySCF 2.15.1, in SMD water unless another continuum is named, on B3LYP-D4's structures, which a learned potential proposed, and with B3LYP-D4's vibrations. Any CCSD(T) is Psi4 1.11's DLPNO, with MP2's correction to the basis limit and ωB97M-V's solvation. The separate reactants are the cluster alone, and the etchant with its waters, each at 1 mol/L but for water, which is pure. Every method's barrier is along the path whose top is the lowest found by ωB97M-V, though it may start from a minimum beside that path, and every method's highest free energy is on that same path, which needn't be the lowest by the other methods. These calculations missed their check against measurements. ωB97M-V's barriers are 13 kJ/mol (17%) off on average for molecules in water, and order 49 of 53 clearly different pairs rightly, but its differences are about as far off as the measured ones are large. Against films' etch rates it's 27 kJ/mol (30%) off for Si, Ge and their compounds, and 44 (54%) too low for metals' oxides. It orders only 24 of 35 clear pairs of films rightly, and wrongly makes nitride faster than silica in dilute HF, and Ge slower than Si in H₂O₂.", "In our oxidations by peroxides, ωB97M-V is on average 14 kJ/mol (about 12% of the barrier) above CCSD(T) at 100 highest saddles whose O–O is over 1.7 Å, by up to 49, but on average level with it at 292 shorter ones. So a barrier with a long O–O is probably too high, and its choice between two mechanisms with unlike O–O lengths is unreliable.", "The products' complex is the lowest oxidised form that was found, which may lie further steps beyond the last saddle."], "members": [{"member": "GeH₂(SiH₃)–SiH₃", "ωB97M-V": 57.6, "PBE0-D3(BJ)": 50.1, "r²SCAN-D4": 46.1, "LC-ωPBE-D3(BJ)": 84.0, "CCSD(T)": 52.4, "ωB97M-V in C-PCM": 50.2}, {"member": "GeH(SiH₃)(OH)–SiH₃", "ωB97M-V": 47.4, "PBE0-D3(BJ)": 41.5, "r²SCAN-D4": 33.9, "LC-ωPBE-D3(BJ)": 82.9, "ωB97M-V in C-PCM": 37.3}, {"member": "Ge(SiH₃)(OH)₂–SiH₃", "ωB97M-V": 37.1, "r²SCAN-D4": 32.7, "LC-ωPBE-D3(BJ)": 78.6, "CCSD(T)": 40.9}]}]}